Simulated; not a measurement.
{"formula": "Ag2ZnSiTe4", "space_group": "I-42m", "property": "Seebeck coefficient against doping and temperature", "of": {"carriers": "holes"}, "method": {"name": "Boltzmann equation at a constant relaxation time, on r²SCAN's bands with spin–orbit coupling and without rVV10", "program": "The DFT code and BoltzTraP2 26.3.1", "known_error": "In our tests on 18 doped crystals with gaps under 1 eV in r²SCAN, it missed 76 measured coefficients by 24 μV/K in the median, and nine in ten by under 100."}, "notes": ["BoltzTraP2 interpolated the bands from 124 k-points that symmetry leaves distinct, and misses further points near the edges by about 2 meV.", "The undoped values hang on the gap, and the coefficient above all on the assumption that electrons and holes have the same relaxation time. At 300 K they hold only for a perfect crystal, since a real one's defects can outnumber so few carriers.", "Each mass is that of one parabolic band with as many holes and the same conductivity or Seebeck coefficient. Those are of the holes alone, and count the undoped crystal's own among them.", "The values without an axis are for grains of all orientations side by side.", "While one sign of carrier conducts, the coefficient depends on how the relaxation time changes with energy, and not on its length. The second set of values has scattering in proportion to the density of states, which in doped crystals missed measurements by more, nearly always falling short, and sometimes had the wrong sign.", "Doping only moves the Fermi level in the static crystal's bands, which is crude at 10²¹ per cm³. Phonon drag and polarons are left out, and whether the crystal can be so doped or so heated isn't calculated.", "The remaining notes are on the crystal's structure and ground state.", "The ground state's two gaps alone don't show whether spin–orbit coupling has inverted the bands.", "r²SCAN+rVV10 puts Cu's and Ag's filled d levels too high, so such a compound's gap is typically 0.6 to 1.1 eV too narrow, and can close.", "With spin–orbit coupling a gap in r²SCAN+rVV10 is usually too narrow, unless the bands are inverted, so it needn't be nearer the real one than the gap without."], "caution": "Some of these results are doubtful; see the notes after them.", "values": {"net_doping_per_cm3": [1e+18, 1e+19, 1e+20, 1e+21], "seebeck_coefficient_microvolt_per_K": {"300 K": [325, 174, 106, 52], "600 K": [217, 330, 194, 91], "900 K": [-102, 228, 259, 122]}, "seebeck_coefficient_with_scattering_by_density_of_states_microvolt_per_K": {"300 K": [216, 52, 33, -2], "600 K": [-131, 150, 59, 12], "900 K": [-184, -83, 90, 32]}, "seebeck_coefficient_by_axis_microvolt_per_K": {"a": {"300 K": [312, 160, 106, 57], "600 K": [202, 324, 198, 98], "900 K": [-116, 221, 266, 128]}, "c": {"300 K": [377, 216, 106, 35], "600 K": [256, 344, 184, 72], "900 K": [-62, 248, 242, 104]}}, "conductivity_over_relaxation_time_1e18_per_ohm_m_s": {"300 K": [0.084, 0.65, 4.4, 37], "600 K": [0.081, 0.5, 4.3, 35], "900 K": [0.51, 0.59, 3.9, 32]}, "conductivity_over_relaxation_time_by_axis_1e18_per_ohm_m_s": {"a": {"300 K": [0.099, 0.73, 4.3, 42], "600 K": [0.088, 0.53, 4.4, 39], "900 K": [0.57, 0.64, 4.2, 36]}, "c": {"300 K": [0.052, 0.5, 4.4, 29], "600 K": [0.067, 0.44, 4.0, 26], "900 K": [0.4, 0.5, 3.4, 24]}}, "undoped_seebeck_coefficient_microvolt_per_K": {"300 K": -318, "600 K": -207, "900 K": -145}, "undoped_seebeck_coefficient_with_scattering_by_density_of_states_microvolt_per_K": {"300 K": -504, "600 K": -271, "900 K": -185}, "undoped_seebeck_coefficient_by_axis_microvolt_per_K": {"a": {"300 K": -304, "600 K": -216, "900 K": -158}, "c": {"300 K": -361, "600 K": -178, "900 K": -106}}, "undoped_conductivity_over_relaxation_time_1e18_per_ohm_m_s": {"300 K": 0.0011, "600 K": 0.084, "900 K": 0.54}, "undoped_conductivity_over_relaxation_time_by_axis_1e18_per_ohm_m_s": {"a": {"300 K": 0.0012, "600 K": 0.093, "900 K": 0.6}, "c": {"300 K": 0.00075, "600 K": 0.065, "900 K": 0.42}}, "undoped_carriers_of_each_sign_per_cm3": {"300 K": 3100000000000000.0, "600 K": 4e+17, "900 K": 3.6e+18}, "fermi_level_below_the_valence_band_top_eV": {"300 K": [-0.03, 0.04, 0.15, 0.37], "600 K": [-0.14, -0.03, 0.12, 0.35], "900 K": [-0.2, -0.12, 0.06, 0.32]}, "conductivity_mass_in_electron_masses": {"300 K": [0.34, 0.43, 0.65, 0.76], "600 K": [0.54, 0.57, 0.66, 0.81], "900 K": [0.67, 0.68, 0.72, 0.89]}, "seebeck_mass_in_electron_masses": {"300 K": [0.27, 0.35, 0.83, 1.7], "600 K": [0.62, 0.68, 0.98, 1.6], "900 K": [0.99, 1.0, 1.2, 1.5]}, "highest_power_factor_over_relaxation_time_1e10_W_per_m_K2_s": {"300 K": 10, "600 K": 29, "900 K": 48}, "doping_at_that_power_factor_per_cm3": {"300 K": 9e+20, "600 K": 9e+20, "900 K": 8e+20}, "seebeck_coefficient_at_that_power_factor_microvolt_per_K": {"300 K": 54, "600 K": 98, "900 K": 132}, "with_a_coefficient_of_at_least_100_microvolt_per_K": {"highest_power_factor_over_relaxation_time_1e10_W_per_m_K2_s": {"300 K": 5.2, "600 K": 29}, "doping_at_that_power_factor_per_cm3": {"300 K": 1e+20, "600 K": 8e+20}, "seebeck_coefficient_at_that_power_factor_microvolt_per_K": {"300 K": 100, "600 K": 101}}, "gap_of_these_bands_eV": 0.32}, "structure": {"cell": {"a": 6.047, "c": 12.875}, "sites": [["Ag", "4d", 0, 0.5, 0.25], ["Zn", "2a", 0, 0, 0], ["Si", "2b", 0, 0, 0.5], ["Te", "8i", 0.2402, 0.2402, 0.3837]], "relaxed_in": "r²SCAN+rVV10", "starting_structure": "a guess, made by putting other elements into a structure that a learned potential had relaxed, and scaling its cell"}, "ground_state": {"method": "r²SCAN+rVV10", "program": "dft", "energy_above_hull_meV_per_atom": 34, "magnetic_order": "none"}, "notes_on_the_results": {"notes": ["The undoped crystal's own electrons and holes change the coefficient by 10 μV/K or more up to 10¹⁸ per cm³ at 600 K and up to 10¹⁹ at 900 K, and the second set's often at heavier doping and lower temperature too. Those values, of which some even have their sign reversed, hang on the gap, and on giving electrons and holes the same relaxation time. r²SCAN usually makes a gap too narrow. HSE06 gives these bands a gap of 0.75 eV.", "The bands have a gap of 0.32 eV, against a gap of 0.52 eV without spin–orbit coupling.", "Within 0.3 eV of their top, the valence bands have maxima at Γ (one valley) and at Γ (one valley, 0.21 eV lower).", "The highest power factor is sought among the dopings of 10¹⁷ to 10²¹ per cm³ that give the coefficient the carriers' own sign, and leave the Fermi level within 0.5 eV of the gap. At 300 and 600 K its coefficient is under 100 μV/K in size, so the carriers' own conduction of heat would leave a poor thermoelectric."]}, "run_times": {"this_property": ["r²SCAN single point, 2 runs (8 atoms): 12 s (36 k-points) and 18 s (144 k-points) on 4 vCPUs (Intel Xeon).", "r²SCAN single point with band energies, 2 runs (8 atoms, 5×5×5 k-mesh): 16 s (bands at 3 k-points) and 39 s (bands at 70 k-points) on 4 vCPUs (Intel Xeon).", "r²SCAN+SOC single point with band energies, 4 runs (8 atoms, 75 k-points): from 13 s (bands at 22 k-points) to 25 s (bands at 65 k-points) on 16 vCPUs (AMD EPYC), summing to 76 s.", "BoltzTraP2, band interpolation and Boltzmann transport (8 atoms, 10 bands, 124 irreducible k-points): 7 s on 4 vCPUs (AMD EPYC).", "BoltzTraP2, band interpolation and search for valleys (8 atoms, 10 bands, 124 irreducible k-points): 4 s on 4 vCPUs (AMD EPYC).", "Together these used 27 vCPU-minutes."]}}